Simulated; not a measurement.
{"reaction": "SiH(N(CH3)2)3 + CH3SH → SiH(N(CH3)2)2(SCH3) + HN(CH3)2", "what": "Protolysis in the gas: the CH3S of CH3SH takes the place of N(CH3)2 on Si, and that leaves with its H.", "about": "One reaction of two uncharged molecules in the gas. The first is a precursor for atomic layer or chemical vapour deposition, a fragment of one or the product of its earlier exchanges, and the other a co-reactant, etchant, by-product or radical that it may meet. Such reactions run where doses overlap, and are only analogues of those on a surface. The reaction was listed by rule, so the same pair may react faster in another way, and its molecules may never have been made. Each is taken as a monomer, though some, such as BH3 and many of Al's, dimerise. Formulas show which atoms are joined, and no multiple bonds.", "method": {"program": "PySCF 2.15.1, in Gaussian basis sets with density fitting. Elements beyond Kr have scalar-relativistic core potentials, and lighter ones no relativity.", "search": "The learned potential OrbMol-v2 searched each molecule's shapes, conformers and spins. It sought the path from random guesses with the bonds half made, and by drawing the free molecules together, and followed each saddle down on both sides. Isomers of one complex are taken to interconvert freely.", "structures": "The lowest few forms of each molecule and the lowest path's saddles were relaxed in ωB97X-D3(BJ), in def2-TZVP with def2-SVP on C and H. So were that path's intermediates, and the reactants' complex and the deepest one where the potential binds them by over 34 kJ/mol, in one whole spin. That functional also gave the harmonic vibrations (by finite differences), the dipoles, the Mayer bond orders and the Hirshfeld charges, whose free atoms are spherical, spin-restricted Hartree–Fock ones.", "energies": "Single points on those structures in def2-TZVPD, with no counterpoise correction. ωB97M-V is the main method, and each molecule has the spin that is lowest in it. Open shells are unrestricted, and so is a singlet saddle, pair's complex or molecule with a partly filled d shell, where ωB97X-D3(BJ) finds that lower. Those states were tested for stability only in that functional, from which the others start. The d⁰ molecules of Cr, Ru and Os were tested too, unless a doubt says otherwise, but are taken as open shells only where all four functionals prefer that by 8 kJ/mol or more, since exact exchange favours it. Other singlet molecules are restricted and untested. r²SCAN has no exact exchange, and usually puts barriers too low. Spin–orbit coupling is left out, but for the levels of free O, OH and halogen atoms, which are from separate first-order PBE0 runs in our DFT code.", "thermal_terms": "Ideal gases at 1 bar, of rigid rotors with unscaled harmonic vibrations, each in one conformer. The entropy of modes under about 100 cm⁻¹ is damped by Grimme's formula. All the methods share these terms.", "rates": "Transition-state theory from the free reactants over each saddle, with Eckart's tunnelling. That is in series with their meeting, as hard spheres 5 Å across, and with the products' parting, by detailed balance with such a meeting (or for a single product, with its falling apart at kT/h). They're forward rates, in the limit of high pressure, with any complex in a steady state. An error of 10 kJ/mol changes one eightfold at 300 °C. The shared entropies' error can be tenfold too, and isn't in the spread."}, "known_errors": ["Against measurements on small molecules, ωB97M-V missed three of our five marks. Its reaction enthalpies are off by 7 kJ/mol on average (8%) in 27 cases with no transition metal, which passed, and by 20 (24%) in 14 with one, which missed. Its 16 rates of abstraction are off threefold on average, which passed. Its 12 other rates are off twentyfold, and their changes between like cases by 106%, which missed. The worst are its only two of transition metals: Ti(NMe2)4 with NH3 is ten million times too slow, for no known reason, and Fe(CO)4 with H2, which changes spin, 20,000 times too fast. Its 20 activation energies are off by 7 kJ/mol (42%), which missed. In that order CCSD(T), which lacks that Ti case, is off by 6%, 16%, elevenfold, eightfold and 21%. Four more cases have no calculated rate. Nearly all the rates are of silanes and germanes, and none is of Mo, W, Ru, Rh or Ir, nor of an exchange between centres, a silylation, an addition to an oxo or a transfer of O.", "In 47 random cases with a rate, most of them small, a separate search from other random starts gave one over ten times higher in 1 (2%), by 300,000 times, and over ten times lower in 2.", "DFT refines only the potential's lowest saddle for a stage, unless that fails. "], "molecules": {"SiH(N(CH3)2)3": {"spin": "singlet", "reacting_bonds": ["Si–N 1.72 Å, order 1.14"], "charges_e": ["Si +0.41"], "dipole_D": 1.03, "symmetry_number": 3}, "CH3SH": {"spin": "singlet", "reacting_bonds": ["H–S 1.34 Å, order 0.98"], "dipole_D": 1.59, "symmetry_number": 1}, "SiH(N(CH3)2)2(SCH3)": {"spin": "singlet", "reacting_bonds": ["Si–S 2.13 Å, order 1.13"], "charges_e": ["Si +0.36"], "dipole_D": 1.46, "symmetry_number": 1}, "HN(CH3)2": {"spin": "singlet", "reacting_bonds": ["H–N 1.01 Å, order 0.98"], "dipole_D": 1.07, "symmetry_number": 1}}, "reaction_enthalpy_at_298_K_kJ_mol": {"ωB97M-V": 6.9, "PW6B95-D3(BJ)": 1.1, "PBE0-D3(BJ)": -1.9, "r²SCAN-D4": 1.3, "range": "8.8 kJ/mol, of values near zero", "signs": "too near zero to tell"}, "of_which_zero_point_kJ_mol": 9.0, "reaction_entropy_at_298_K_J_mol_K": 13.7, "ωB97M-V_reaction_free_energy_at_1_bar_kJ_mol": {"100 °C": 1.9, "200 °C": 0.7, "300 °C": -0.5, "400 °C": -1.6}, "paths": [{"whole_spin": "singlet", "tries": 208, "path": "The lowest found. A lower one may exist.", "stages": [{"saddle_between": "the reactants' complex and the products' complex, by descents on the potential, whose saddle is like this one", "imaginary_mode_cm-1": "100i", "enthalpy_over_the_free_reactants_at_298_K_kJ_mol": {"ωB97M-V": 67.2, "PW6B95-D3(BJ)": 64.0, "PBE0-D3(BJ)": 57.8, "r²SCAN-D4": 59.5, "range": "9.4 kJ/mol, 15% of their mean size", "signs": "agree"}, "of_which_zero_point_kJ_mol": 13.2, "entropy_at_298_K_J_mol_K": -189.5, "parting": ["Si–N 1.86 Å, order 0.77", "H–S 1.93 Å, order 0.43"], "forming": ["Si–S 3.05 Å, order 0.34", "H–N 1.10 Å, order 0.67"], "charge_on_the_first_reactants_atoms_e": 0.35, "structure_Å": "C 0.00 0.00 0.00; H 0.57 0.37 -0.87; H -0.99 -0.33 -0.36; H 0.51 -0.90 0.39; N -0.12 1.04 1.01; C -0.90 0.63 2.16; H -0.99 1.46 2.87; H -1.92 0.32 1.86; H -0.43 -0.22 2.69; Si 0.62 2.59 0.88; H 0.02 3.29 2.03; N 2.42 2.32 1.28; C 2.57 1.88 2.68; H 2.09 2.62 3.34; H 3.63 1.81 2.94; H 2.09 0.90 2.82; C 3.17 1.47 0.35; H 3.01 1.81 -0.68; H 2.82 0.43 0.43; H 4.24 1.52 0.59; N 0.53 3.01 -0.77; C 1.42 3.92 -1.47; H 2.40 3.98 -0.99; H 1.02 4.95 -1.50; H 1.56 3.57 -2.51; C -0.75 2.88 -1.44; H -1.43 2.23 -0.87; H -0.62 2.43 -2.45; H -1.25 3.86 -1.57; C 1.77 5.42 3.11; H 1.52 6.47 3.34; H 0.91 4.81 3.45; H 2.64 5.15 3.73; S 2.09 5.22 1.34; H 2.69 3.39 1.26"}]}], "rates": {"°C": [100, 200, 300, 400], "log10_rate_constant_cm3_per_molecule_and_s": {"ωB97M-V": [-25.7, -23.5, -22.1, -21.0], "PW6B95-D3(BJ)": [-25.3, -23.2, -21.8, -20.8], "PBE0-D3(BJ)": [-24.4, -22.5, -21.2, -20.3], "r²SCAN-D4": [-24.6, -22.7, -21.4, -20.4], "range": [1.3, 1.0, 0.9, 0.7]}, "ωB97M-V_log10_chance_per_collision": [-16.3, -14.1, -12.7, -11.7], "ωB97M-V_limited_at_300_°C_by": "a saddle", "ωB97M-V_tunnelling_factor_at_the_highest_saddle": [1.0, 1.0, 1.0, 1.0]}, "doubts": ["Some of these results are doubtful; see the notes after them."], "notes_on_the_results": {"doubts": ["On the potential the singlet saddle's descent towards the products stops in a strained form, about 53 kJ/mol over them. The way between the two wasn't sought, so the barrier may be higher."]}, "run_times": ["search over shapes, conformers and spins, with the learned potential OrbMol-v2, 2 runs (25 to 29 atoms): 83 to 116 s each on 16 vCPUs (AMD EPYC).", "ωB97X-D3(BJ) relaxations and vibrations, and single points in four functionals, in PySCF (29 atoms): 1,733 s on 16 vCPUs (AMD EPYC).", "search over shapes, conformers and spins, with the learned potential OrbMol-v2, 2 runs (6 to 10 atoms): 18 to 25 s each on 4 vCPUs (AMD EPYC).", "ωB97X-D3(BJ) relaxations and vibrations, and single points in four functionals, in PySCF, 2 runs (6 to 10 atoms): 39 to 95 s each on 4 vCPUs (AMD EPYC).", "ωB97X-D3(BJ) relaxations and vibrations, and single points in four functionals, in PySCF (25 atoms): 2,920 s on 8 vCPUs (Intel Xeon).", "search for a reaction's path, with the learned potential OrbMol-v2, 2 runs (35 atoms): 2,270 to 2,273 s each on 16 vCPUs (AMD EPYC).", "ωB97X-D3(BJ) saddle search and vibrations, and single points in four functionals, in PySCF (35 atoms): 4,563 s on 16 vCPUs (AMD EPYC)."]}